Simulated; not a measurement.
{"material": "P2₁/c La₂SiO₅(100) on Cmcm La₃TaO₇(110)", "family": "junctions of semiconductors and insulators", "design": {"substrate": "La3TaO7", "film": "La2SiO5", "fit": 1}, "method": "One abrupt interface between two stoichiometric slabs in vacuum, at 0 K, with the film strained to the substrate. Indices are on the axes of each space group's standard setting. Each crystal was relaxed beforehand in r²SCAN+rVV10 in VASP. The learned potential PET-MAD ranked its faces and endings, and with D3 chose the arrangement, and but for magnetic metals and some other magnets set the film's thinning and inner displacements and each slab's far face, which DFT holds as they are. r²SCAN+rVV10 in our DFT code (PAW, 480 eV, dipole correction) relaxed up to 6 Å on each side of the interface, and the same atoms of each slab alone, for up to three pairs of endings. The values are those of the pair with the highest work of separation less the cost of its two cuts, which is the potential's less what the bare slabs gain in DFT. Band edges are those of the unstrained bulk crystals in HSE06, plus any spin–orbit shift from r²SCAN in VASP, lined up by the atoms' potentials in each slab's middle, and followed to the interface along any field there.", "check_against_measurements": {"summary": "The valence offsets were compared with published measurements on 103 pairs, whatever face was measured, and the conduction offsets on 40, many of them derived from measured gaps. They were 0.91 and 0.93 eV off (root mean square). Half of the valence offsets were within 0.38 eV, but 19 missed by over 1 eV, and the worst by 3.9 eV. Sorted afterwards, those with a face that is said to be made neutral by a partly filled plane, or with a warning of a field, did no better than predicting no change, and those with a gap of over 6 eV were about 1.2 eV off. The work and the dipole are unchecked. About a fifth of the library was added after this comparison: most of its magnets, ordered alloys and semimetals, every crystal of over 24 atoms, and those with Pr, Nd or a noble gas.", "properties": {"valence offset": {"bar": "missed, with a mean error in a change of 0.92 eV, against a bar of 0.35 and 1.76 for predicting no change", "least_change_taken_as_resolved": "0.95 eV"}, "conduction offset": {"bar": "missed, with a mean error in a change of 0.70 eV, against a bar of 0.35 and 1.42 for predicting no change", "least_change_taken_as_resolved": "0.95 eV"}}}, "warnings": ["Only those faces of La₂SiO₅ that have small cells were tried, so it may have one of lower energy.", "Nothing tests how far the two crystals would react in time, or whether this interface could be grown. Other faces, endings or oxygen contents can give very different values."], "caution": "Some of these results are doubtful; see the notes after them.", "substrate": {"formula": "La3TaO7", "space_group": "Cmcm", "lattice_lengths_A": [11.17, 7.529, 7.749], "face": "(110)", "cells_in_the_ending": 1, "outer_planes_before_relaxing": "La, LaO at 0.6 Å, O₃ at 1.1 Å, LaO₃ at 2.8 Å (the cut goes through a plane of La₂, and leaves it partly filled, with La)", "on_the_relaxed_bare_face": "each element's outermost atom lies at a depth of 0.0 Å for La, 0.3 Å for O and 2.8 Å for Ta", "hse06_gap_eV": 4.93, "r2scan_rvv10_gap_without_spin_orbit_coupling_eV": 3.94, "spin_orbit_coupling_included": true, "bare_ionisation_energy_eV": 4.7, "bare_electron_affinity_eV": -0.22}, "film": {"formula": "La2SiO5", "space_group": "P2_1/c", "lattice_lengths_A": [9.279, 7.502, 7.012], "face": "(100)", "cells_in_the_ending": 1, "outer_planes_before_relaxing": "La₂O₂, O₂ at 0.4 Å, Si₂O₂ at 1.0 Å, O₄ at 2.6 Å", "on_the_relaxed_bare_face": "each element's outermost atom lies at a depth of 0.0 Å for O, 0.2 Å for La and 0.8 Å for Si", "note": "The lattice lengths are the unstrained crystal's, and the bare levels the strained film's.", "hse06_gap_eV": 6.24, "r2scan_rvv10_gap_without_spin_orbit_coupling_eV": 5.07, "spin_orbit_coupling_included": true, "bare_ionisation_energy_eV": 5.93, "bare_electron_affinity_eV": -0.31}, "fit": "1 cell of La₂SiO₅(100) on 1 of La₃TaO₇(110), with [001] along [1-10], in 52.2 Å² and 162 atoms; the film is strained by +3.3% and −3.9% in the plane and +0.9% along its normal", "values": {"valence_offset_eV": -0.33, "conduction_offset_eV": 0.98, "work_of_separation_J_per_m2": 1.94, "shortest_distance_across_A": 2.3, "interface_dipole_eV": 0.89, "alignment": "straddling (type I), with the lower conduction edge in La₃TaO₇ and the higher valence edge in La₃TaO₇"}, "standard_errors": {}, "definitions": {"valence_offset_eV": "The film's valence edge less the substrate's.", "conduction_offset_eV": "The film's conduction edge less the substrate's.", "work_of_separation_J_per_m2": "The energy to part the interface into two relaxed slabs, with the film still strained.", "shortest_distance_across_A": "The shortest distance between an atom of the substrate and one of the film.", "interface_dipole_eV": "How far joining raises the film's levels against the substrate's, from where a common vacuum level puts them."}, "search": ["the learned potential PET-MAD, with D3's dispersion, relaxed 48 placings of 3 pairs of endings, and has a work of separation of 1.90 J/m² for this one", "La₃TaO₇ ends, before relaxing and in one cell of its face, in La, LaO at 0.6 Å, O₃ at 1.1 Å, LaO₃ at 2.8 Å (the cut goes through a plane of La₂, and leaves it partly filled, with La)", "La₂SiO₅ ends, before relaxing and in one cell of its face, in La₂O₂, O₂ at 0.4 Å, Si₂O₂ at 1.0 Å, O₄ at 2.6 Å"], "other_endings": ["in the same DFT with La₃TaO₇ ending in O, La at 0.7 Å, La at 1.1 Å, O₃ at 1.8 Å (the cut goes through a plane of La₂, and leaves it partly filled, with La), which ranks 0.51 J/m² behind: valence offset −0.80 eV, conduction offset +0.51 eV, dipole −0.55 eV and work of separation 1.33 J/m², with a bare ionisation energy of 5.67 eV for La₃TaO₇ and La–O nearest across (its joined cell's furthest atom, of O, moved 0.54 Å)", "in the same DFT with La₃TaO₇ ending in O, La at 0.5 Å, La at 1.0 Å, O at 1.6 Å (the cut goes through a plane of O₃, and leaves it partly filled, with O), which ranks 0.82 J/m² behind: valence offset −0.85 eV, conduction offset +0.46 eV, dipole −0.24 eV and work of separation 1.16 J/m², with a bare ionisation energy of 5.32 eV for La₃TaO₇ and La–O nearest across (its joined cell's furthest atom, of La, moved 1.01 Å; less sure, for a field in a slab)"], "bonding": "shortest distance across 2.30 Å (La–O, the film's atom first); contacts within 1.17 times their covalent radii and 0.7 Å of both atoms' shortest: La–O 7.7 per nm² at 2.30–2.84 Å, O–La 11.5 per nm² at 2.43–2.59 Å, Si–La 3.8 per nm² at 2.97–3.06 Å", "structure": {"cell_A": [[6.735, 0.0, 0.0], [0.0, 7.749, 0.0], [0.0, 0.0, 57.6]], "symbols": "La La O O O O O O O La Ta Ta La O O O O O O O La La La La O O O O O O O La Ta Ta La O O O O O O O La La La La O O O O O O O La Ta Ta La O O O O O O O La La O O La La O O Si Si O O O O O O La La La La O O O O O O Si Si O O La La O O O O La La O O Si Si O O O O O O La La La La O O O O O O Si Si O O La La O O O O La La O O Si Si O O O O O O La La La La O O O O O O Si Si O O La La O O", "substrate_atoms": 66, "positions_from_the_learned_potential_A": [[0.93, 7.46, 6.75], [4.2, 2.22, 7.28], [6.37, 5.9, 7.04], [6.35, 1.55, 7.24], [2.89, 4.07, 7.62], [3.19, 0.12, 7.55], [2.5, 1.98, 9.29], [0.91, 4.2, 9.75], [1.02, 7.4, 9.17], [5.82, 5.72, 9.22], [2.96, 0.05, 9.55], [2.78, 3.96, 9.52], [6.72, 1.91, 9.63], [4.82, 3.41, 9.35], [4.86, 0.31, 9.82], [3.28, 5.85, 9.85], [2.89, 3.67, 11.52], [2.61, 0.25, 11.47], [6.1, 5.85, 11.62], [6.36, 1.94, 11.97], [1.69, 5.81, 12.16], [5.05, 0.0, 12.62], [5.05, 3.87, 12.62], [1.68, 1.94, 13.08], [3.74, 5.81, 13.27], [3.96, 1.94, 13.59], [0.8, 4.14, 13.81], [0.8, 7.48, 13.81], [0.15, 1.94, 15.34], [5.22, 4.14, 15.36], [5.22, 7.48, 15.36], [3.37, 5.81, 15.58], [0.42, 0.0, 15.74], [0.42, 3.87, 15.74], [4.22, 1.94, 15.91], [2.36, 3.61, 16.12], [2.36, 0.27, 16.12], [0.7, 5.81, 16.15], [0.05, 3.61, 17.68], [0.05, 0.27, 17.68], [3.62, 5.81, 17.89], [3.84, 1.94, 18.21], [5.9, 5.81, 18.41], [2.53, 0.0, 18.86], [2.53, 3.87, 18.86], [5.89, 1.94, 19.32], [1.2, 5.78, 19.55], [1.46, 2.02, 19.88], [4.81, 4.17, 20.05], [4.85, 7.49, 19.93], [4.27, 1.99, 21.54], [2.75, 4.32, 22.15], [2.69, 7.49, 21.51], [0.86, 6.0, 21.81], [4.64, 0.01, 21.95], [4.65, 3.83, 21.96], [1.72, 1.88, 22.27], [6.61, 3.68, 22.18], [6.53, 0.45, 21.9], [5.04, 5.86, 22.4], [4.56, 3.5, 23.99], [4.17, 0.3, 23.8], [1.17, 6.34, 24.19], [1.09, 1.98, 24.48], [3.4, 5.71, 24.38], [0.05, 4.16, 24.61], [0.94, 0.82, 50.61], [4.31, 1.25, 50.62], [1.08, 6.22, 50.73], [4.45, 3.6, 50.73], [5.59, 6.5, 50.85], [2.23, 3.32, 50.85], [1.17, 2.33, 50.1], [4.54, 7.5, 50.1], [3.24, 6.48, 50.02], [6.61, 3.35, 50.02], [1.48, 2.14, 48.46], [4.84, 7.69, 48.47], [1.02, 5.91, 48.47], [4.39, 3.91, 48.47], [3.34, 5.88, 47.56], [6.71, 3.95, 47.56], [0.25, 0.14, 47.35], [3.62, 1.94, 47.34], [2.47, 0.07, 46.46], [5.84, 2.0, 46.46], [2.15, 4.03, 46.32], [5.52, 5.79, 46.33], [0.18, 7.42, 44.89], [3.54, 2.42, 44.89], [2.37, 3.55, 44.78], [5.74, 6.28, 44.78], [4.47, 7.11, 44.17], [1.1, 2.72, 44.16], [2.27, 0.33, 43.99], [5.65, 1.75, 44.0], [2.65, 4.76, 43.78], [6.03, 5.07, 43.78], [3.79, 1.19, 42.24], [0.43, 0.89, 42.23], [4.17, 5.62, 42.02], [0.8, 4.2, 42.02], [1.98, 6.59, 41.85], [5.34, 3.24, 41.85], [4.08, 2.4, 41.23], [0.71, 7.42, 41.23], [6.27, 6.29, 41.12], [2.9, 3.53, 41.12], [4.28, 1.96, 39.67], [0.91, 0.12, 39.67], [3.98, 5.83, 39.55], [0.61, 4.0, 39.54], [6.19, 5.88, 38.65], [2.82, 3.94, 38.65], [3.11, 0.07, 38.49], [6.47, 2.01, 38.49], [5.32, 0.12, 37.6], [1.95, 1.96, 37.6], [5.01, 3.99, 37.48], [1.65, 5.84, 37.48], [3.02, 7.42, 36.02], [6.39, 2.42, 36.01], [5.21, 3.55, 35.91], [1.85, 6.28, 35.91], [0.58, 7.11, 35.3], [3.95, 2.72, 35.29], [5.12, 0.33, 35.12], [1.75, 1.75, 35.12], [5.5, 4.76, 34.91], [2.14, 5.07, 34.91], [6.64, 1.19, 33.37], [3.27, 0.89, 33.36], [0.28, 5.62, 33.15], [3.65, 4.2, 33.15], [4.82, 6.59, 32.98], [1.45, 3.24, 32.98], [0.19, 2.4, 32.36], [3.56, 7.42, 32.36], [2.38, 6.29, 32.25], [5.75, 3.53, 32.25], [0.38, 1.95, 30.81], [3.79, 0.12, 30.81], [0.09, 5.84, 30.66], [3.52, 3.99, 30.68], [2.33, 5.88, 29.79], [5.69, 3.95, 29.75], [6.0, 0.11, 29.61], [2.62, 1.96, 29.67], [1.42, 0.05, 28.73], [4.74, 2.0, 28.68], [1.3, 3.93, 28.73], [4.58, 5.95, 28.57], [5.81, 7.69, 27.04], [2.43, 2.19, 27.15], [1.39, 3.45, 27.18], [4.72, 6.47, 27.04], [3.41, 7.24, 26.44], [6.65, 2.89, 26.76], [1.18, 0.29, 26.05], [4.53, 1.87, 26.2], [1.9, 4.6, 26.19], [5.14, 5.3, 26.04]], "relaxed_positions_A": [[0.93, 7.46, 6.75], [4.2, 2.22, 7.28], [6.37, 5.9, 7.04], [6.35, 1.55, 7.24], [2.89, 4.07, 7.62], [3.19, 0.12, 7.55], [2.5, 1.98, 9.29], [0.91, 4.2, 9.75], [1.02, 7.4, 9.17], [5.82, 5.72, 9.22], [2.96, 0.05, 9.55], [2.78, 3.96, 9.52], [6.72, 1.91, 9.63], [4.82, 3.41, 9.35], [4.86, 0.31, 9.82], [3.28, 5.85, 9.85], [2.89, 3.67, 11.52], [2.61, 0.25, 11.47], [6.1, 5.85, 11.62], [6.36, 1.94, 11.97], [1.69, 5.81, 12.16], [5.05, 0.0, 12.62], [5.05, 3.87, 12.62], [1.68, 1.94, 13.08], [3.74, 5.81, 13.27], [3.96, 1.94, 13.59], [0.8, 4.14, 13.81], [0.8, 7.48, 13.81], [0.15, 1.94, 15.34], [5.22, 4.14, 15.36], [5.22, 7.48, 15.36], [3.37, 5.81, 15.58], [0.42, 0.0, 15.74], [0.42, 3.87, 15.74], [4.22, 1.94, 15.91], [2.36, 3.61, 16.12], [2.36, 0.27, 16.12], [0.7, 5.81, 16.15], [0.05, 3.61, 17.68], [0.05, 0.27, 17.68], [3.62, 5.81, 17.89], [3.84, 1.94, 18.21], [5.9, 5.81, 18.41], [2.53, 0.0, 18.86], [2.53, 3.87, 18.86], [5.89, 1.94, 19.32], [1.2, 5.78, 19.56], [1.46, 2.03, 19.88], [4.82, 4.16, 20.06], [4.85, 7.49, 19.94], [4.27, 1.99, 21.56], [2.75, 4.32, 22.19], [2.7, 7.5, 21.52], [0.86, 6.01, 21.81], [4.64, 0.02, 21.97], [4.66, 3.83, 21.98], [1.73, 1.89, 22.28], [6.61, 3.68, 22.2], [6.52, 0.45, 21.88], [5.04, 5.86, 22.42], [4.57, 3.49, 24.02], [4.17, 0.3, 23.82], [1.18, 6.33, 24.2], [1.13, 1.97, 24.49], [3.41, 5.71, 24.39], [0.07, 4.16, 24.63], [0.94, 0.82, 50.63], [4.31, 1.26, 50.64], [1.08, 6.22, 50.75], [4.45, 3.61, 50.75], [5.59, 6.5, 50.87], [2.22, 3.33, 50.87], [1.17, 2.33, 50.12], [4.53, 7.5, 50.12], [3.24, 6.48, 50.04], [6.6, 3.36, 50.04], [1.47, 2.15, 48.48], [4.84, 7.69, 48.49], [1.01, 5.91, 48.49], [4.38, 3.92, 48.49], [3.34, 5.89, 47.58], [6.7, 3.95, 47.58], [0.25, 0.15, 47.37], [3.61, 1.94, 47.36], [2.47, 0.08, 46.48], [5.84, 2.0, 46.48], [2.15, 4.04, 46.34], [5.52, 5.8, 46.34], [0.17, 7.42, 44.91], [3.54, 2.42, 44.9], [2.37, 3.56, 44.8], [5.74, 6.28, 44.8], [4.47, 7.12, 44.19], [1.1, 2.72, 44.18], [2.27, 0.33, 44.01], [5.64, 1.75, 44.01], [2.65, 4.77, 43.8], [6.03, 5.08, 43.8], [3.79, 1.2, 42.26], [0.42, 0.89, 42.25], [4.17, 5.63, 42.04], [0.8, 4.21, 42.04], [1.98, 6.59, 41.87], [5.34, 3.25, 41.87], [4.07, 2.41, 41.25], [0.71, 7.43, 41.25], [6.27, 6.3, 41.14], [2.9, 3.54, 41.14], [4.28, 1.97, 39.69], [0.91, 0.12, 39.69], [3.97, 5.84, 39.57], [0.6, 4.0, 39.56], [6.19, 5.89, 38.67], [2.82, 3.95, 38.67], [3.1, 0.07, 38.51], [6.47, 2.02, 38.51], [5.32, 0.13, 37.62], [1.95, 1.96, 37.62], [5.01, 3.99, 37.49], [1.65, 5.84, 37.5], [3.02, 7.42, 36.04], [6.39, 2.42, 36.03], [5.21, 3.56, 35.93], [1.85, 6.28, 35.93], [0.58, 7.12, 35.32], [3.94, 2.72, 35.31], [5.12, 0.33, 35.14], [1.75, 1.75, 35.14], [5.5, 4.77, 34.93], [2.13, 5.08, 34.93], [6.63, 1.2, 33.39], [3.27, 0.89, 33.38], [0.28, 5.63, 33.17], [3.65, 4.21, 33.17], [4.82, 6.59, 33.0], [1.45, 3.25, 33.0], [0.18, 2.41, 32.38], [3.56, 7.43, 32.38], [2.38, 6.3, 32.27], [5.74, 3.54, 32.27], [0.38, 1.95, 30.83], [3.78, 0.13, 30.83], [0.09, 5.86, 30.67], [3.5, 3.99, 30.69], [2.32, 5.89, 29.8], [5.69, 3.96, 29.77], [5.99, 0.12, 29.62], [2.61, 1.96, 29.68], [1.4, 0.04, 28.76], [4.74, 2.03, 28.71], [1.29, 3.94, 28.73], [4.58, 5.95, 28.58], [5.79, 7.7, 27.04], [2.42, 2.18, 27.17], [1.39, 3.44, 27.19], [4.71, 6.47, 27.06], [3.39, 7.22, 26.46], [6.65, 2.88, 26.74], [1.17, 0.28, 26.06], [4.5, 1.88, 26.16], [1.92, 4.58, 26.19], [5.15, 5.3, 26.04]], "largest_force_eV_per_A": 0.01}, "notes_on_the_results": {"warnings": ["La₃TaO₇'s bare levels, and so the dipole, are those of its partly filled plane, and may be far from a real surface's. So may the line-up, where the crystals hardly bond."]}, "run_times": ["structure search with the learned potential PET-MAD and D3 (162 atoms): 464 s on 16 vCPUs (AMD EPYC).", "r²SCAN+rVV10 potentials and edges of a bulk crystal in our DFT code, 2 runs (22 to 32 atoms): 7 to 19 s each on 16 vCPUs (AMD EPYC, Intel Xeon).", "HSE06 band edges of a bulk crystal in our DFT code, 2 runs (22 to 32 atoms): 7 to 12 s each on 60 vCPUs (AMD EPYC).", "r²SCAN+rVV10 relaxation of a slab in our DFT code, 7 runs (66 to 162 atoms): 88 to 2,609 s each on 16 vCPUs (Intel Xeon).", "r²SCAN+rVV10 single point of a slab in our DFT code, 7 runs (66 to 162 atoms): 76 to 476 s each on 16 vCPUs (Intel Xeon)."]}